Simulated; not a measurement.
{"material": "P-6m2 InSe(0001) on P-31m CaSb₂O₆(10-11)", "family": "junctions of semiconductors and insulators", "design": {"substrate": "CaSb2O6", "film": "InSe P-6m2", "fit": 1}, "method": "One abrupt interface between two stoichiometric slabs in vacuum, at 0 K, with the film strained to the substrate. Indices are on the axes of each space group's standard setting. Each crystal was relaxed beforehand in r²SCAN+rVV10 in VASP. The learned potential PET-MAD ranked its faces and endings, and with D3 chose the arrangement, and but for magnetic metals and some other magnets set the film's thinning and inner displacements and each slab's far face, which DFT holds as they are. r²SCAN+rVV10 in our DFT code (PAW, 480 eV, dipole correction) relaxed up to 6 Å on each side of the interface, and the same atoms of each slab alone, for up to three pairs of endings. The values are those of the pair with the highest work of separation less the cost of its two cuts, which is the potential's less what the bare slabs gain in DFT. Band edges are those of the unstrained bulk crystals in HSE06, plus any spin–orbit shift from r²SCAN in VASP, lined up by the atoms' potentials in each slab's middle, and followed to the interface along any field there.", "check_against_measurements": {"summary": "The valence offsets were compared with published measurements on 103 pairs, whatever face was measured, and the conduction offsets on 40, many of them derived from measured gaps. They were 0.91 and 0.93 eV off (root mean square). Half of the valence offsets were within 0.38 eV, but 19 missed by over 1 eV, and the worst by 3.9 eV. Sorted afterwards, those with a face that is said to be made neutral by a partly filled plane, or with a warning of a field, did no better than predicting no change, and those with a gap of over 6 eV were about 1.2 eV off. The work and the dipole are unchecked. About a fifth of the library was added after this comparison: most of its magnets, ordered alloys and semimetals, every crystal of over 24 atoms, and those with Pr, Nd or a noble gas.", "properties": {"valence offset": {"bar": "missed, with a mean error in a change of 0.92 eV, against a bar of 0.35 and 1.76 for predicting no change", "least_change_taken_as_resolved": "0.95 eV"}, "conduction offset": {"bar": "missed, with a mean error in a change of 0.70 eV, against a bar of 0.35 and 1.42 for predicting no change", "least_change_taken_as_resolved": "0.95 eV"}}}, "warnings": ["Nothing tests how far the two crystals would react in time, or whether this interface could be grown. Other faces, endings or oxygen contents can give very different values."], "substrate": {"formula": "CaSb2O6", "space_group": "P-31m", "lattice_lengths_A": [5.253, 5.253, 4.989], "face": "(10-11)", "cells_in_the_ending": 1, "outer_planes_before_relaxing": "O₂, SbO at 0.8 Å, CaO at 1.3 Å, Sb at 1.7 Å", "on_the_relaxed_bare_face": "each element's outermost atom lies at a depth of 0.0 Å for O, 0.7 Å for Sb and 1.1 Å for Ca", "hse06_gap_eV": 4.8, "r2scan_rvv10_gap_without_spin_orbit_coupling_eV": 3.64, "spin_orbit_coupling_included": true, "bare_ionisation_energy_eV": 8.91, "bare_electron_affinity_eV": 4.1}, "film": {"formula": "InSe", "space_group": "P-6m2", "lattice_lengths_A": [4.026, 4.026, 16.891], "face": "(0001)", "cells_in_the_ending": 1, "outer_planes_before_relaxing": "Se, In at 1.3 Å", "on_the_relaxed_bare_face": "each element's outermost atom lies at a depth of 0.0 Å for Se and 1.3 Å for In", "note": "The lattice lengths are the unstrained crystal's, and the bare levels the strained film's.", "hse06_gap_eV": 1.1, "r2scan_rvv10_gap_without_spin_orbit_coupling_eV": 0.79, "spin_orbit_coupling_included": true, "bare_ionisation_energy_eV": 5.67, "bare_electron_affinity_eV": 4.57}, "fit": "5 cells of InSe(0001) on 2 of CaSb₂O₆(10-11), with [10-10] along [11-2-3], in 70.9 Å² and 188 atoms; the film is strained by +4.0% and −2.8% in the plane and −0.3% along its normal", "values": {"valence_offset_eV": 2.74, "conduction_offset_eV": -0.97, "work_of_separation_J_per_m2": 0.29, "shortest_distance_across_A": 2.82, "interface_dipole_eV": -0.5, "alignment": "straddling (type I), with the lower conduction edge in InSe and the higher valence edge in InSe"}, "standard_errors": {}, "definitions": {"valence_offset_eV": "The film's valence edge less the substrate's.", "conduction_offset_eV": "The film's conduction edge less the substrate's.", "work_of_separation_J_per_m2": "The energy to part the interface into two relaxed slabs, with the film still strained.", "shortest_distance_across_A": "The shortest distance between an atom of the substrate and one of the film.", "interface_dipole_eV": "How far joining raises the film's levels against the substrate's, from where a common vacuum level puts them."}, "search": ["the learned potential PET-MAD, with D3's dispersion, relaxed 32 placings, and has a work of separation of 0.29 J/m² for this one", "CaSb₂O₆ ends, before relaxing and in one cell of its face, in O₂, SbO at 0.8 Å, CaO at 1.3 Å, Sb at 1.7 Å", "InSe ends, before relaxing and in one cell of its face, in Se, In at 1.3 Å"], "other_endings": [], "bonding": "shortest distance across 2.82 Å (Se–O, the film's atom first); contacts within 1.17 times their covalent radii and 0.7 Å of both atoms' shortest: none", "structure": {"cell_A": [[-2.626, 6.752, 0.0], [-7.879, -6.752, 0.0], [0.0, 0.0, 67.2]], "symbols": "O O Sb O Ca O Sb O O O O Sb O Ca O Sb O O O O Sb O Ca O Sb O O O O Sb O Ca O Sb O O O O Sb O Ca O Sb O O O O Sb O Ca O Sb O O O O Sb O Ca O Sb O O O O Sb O Ca O Sb O O O O Sb O Ca O Sb O O O O Sb O Ca O Sb O O O O Sb O Ca O Sb O O O O Sb O Ca O Sb O O Se In In Se Se In In Se Se In In Se Se In In Se Se In In Se Se In In Se Se In In Se Se In In Se Se In In Se Se In In Se Se In In Se Se In In Se Se In In Se Se In In Se Se In In Se Se In In Se Se In In Se Se In In Se Se In In Se Se In In Se", "substrate_atoms": 108, "positions_from_the_learned_potential_A": [[-1.55, 1.98, 7.55], [-5.9, -0.79, 7.68], [-7.95, -5.87, 8.27], [-6.93, -4.1, 8.3], [-7.73, -1.83, 8.68], [-3.53, 0.29, 8.91], [-2.62, 2.08, 9.19], [-1.93, 3.91, 9.61], [-1.0, 1.15, 9.98], [-6.91, -1.73, 10.86], [-3.36, 2.29, 11.04], [-2.62, 4.1, 11.47], [-9.54, -0.92, 11.76], [-7.87, -5.5, 12.08], [-8.85, -3.35, 12.34], [-7.88, -1.62, 12.6], [-1.93, 0.21, 12.99], [-3.59, 4.22, 13.22], [-4.29, 1.33, 14.23], [-8.57, -1.41, 14.46], [-2.63, 0.42, 14.84], [-1.66, 2.14, 15.11], [-2.63, 4.31, 15.4], [-6.22, -0.28, 15.7], [-7.88, -5.31, 15.97], [-7.19, -3.48, 16.35], [-3.59, 0.53, 16.58], [-9.54, -2.35, 17.59], [-0.69, 1.66, 17.82], [-7.88, -3.26, 18.21], [-6.91, -1.54, 18.48], [-2.63, 0.62, 18.77], [-3.59, 2.79, 19.06], [-2.63, 4.51, 19.33], [-9.81, -0.42, 19.71], [-8.85, -3.16, 19.95], [-1.66, 0.71, 20.95], [-3.32, 4.72, 21.18], [-2.62, 6.55, 21.57], [-4.28, 1.52, 21.85], [-7.9, -3.08, 22.07], [-8.84, -0.9, 22.42], [-2.63, 0.82, 22.7], [-1.92, 2.63, 23.13], [-6.22, -0.08, 23.31], [-6.86, -2.95, 24.15], [-3.32, 1.0, 24.57], [-2.66, 2.84, 24.99], [-9.63, -2.13, 25.22], [-5.42, 0.01, 25.48], [-0.94, 2.28, 25.87], [-7.83, -2.7, 25.83], [-7.31, -1.01, 26.42], [-3.67, 2.91, 26.68], [-6.81, 1.98, 7.55], [-3.27, 5.96, 7.68], [-5.32, 0.88, 8.27], [-4.31, 2.65, 8.3], [-2.47, -1.83, 8.68], [-8.78, 0.29, 8.91], [-7.87, 2.08, 9.19], [-4.55, -2.84, 9.61], [-6.26, 1.15, 9.98], [-4.29, 5.02, 10.86], [-5.98, -4.46, 11.04], [-5.25, -2.65, 11.47], [-4.29, -0.92, 11.76], [-5.25, 1.25, 12.08], [-6.22, 3.4, 12.34], [-2.63, -1.62, 12.6], [-7.19, 0.21, 12.99], [-6.22, -2.53, 13.22], [-6.91, -5.42, 14.23], [-3.32, -1.41, 14.46], [-7.88, 0.42, 14.84], [-6.91, 2.14, 15.11], [-5.25, -2.44, 15.4], [-0.97, -0.28, 15.7], [-5.25, 1.44, 15.97], [-4.56, 3.27, 16.35], [-8.85, 0.53, 16.58], [-4.29, -2.35, 17.59], [-5.95, 1.66, 17.82], [-5.25, 3.49, 18.21], [-4.29, 5.21, 18.48], [-7.88, 0.62, 18.77], [-6.22, -3.97, 19.06], [-5.25, -2.24, 19.33], [-4.56, -0.42, 19.71], [-6.22, 3.6, 19.95], [-6.91, 0.71, 20.95], [-5.95, -2.03, 21.18], [-5.25, -0.2, 21.57], [-6.91, -5.23, 21.83], [-5.24, 3.68, 22.1], [-3.59, -0.91, 22.42], [-7.88, 0.83, 22.69], [-7.13, 2.64, 23.11], [-0.96, -0.09, 23.32], [-4.29, 3.76, 24.27], [-8.58, 1.05, 24.55], [-5.23, -3.87, 24.94], [-4.32, -2.1, 25.29], [-0.13, -0.01, 25.48], [-6.21, 2.27, 25.89], [-5.19, 4.03, 26.01], [-1.92, -1.05, 26.55], [-6.3, -3.73, 26.57], [-3.95, -0.8, 59.65], [-4.82, 1.39, 58.4], [-4.83, 1.39, 55.6], [-3.96, -0.81, 54.35], [-6.24, -0.33, 51.23], [-3.96, -0.84, 49.97], [-3.96, -0.83, 47.18], [-6.24, -0.33, 45.93], [-3.96, -0.81, 42.81], [-4.83, 1.39, 41.56], [-4.83, 1.39, 38.77], [-3.96, -0.81, 37.51], [-6.24, -0.33, 34.39], [-3.95, -0.84, 33.15], [-3.94, -0.78, 30.35], [-6.21, -0.3, 29.13], [-7.63, -2.15, 59.65], [-8.5, 0.04, 58.4], [-8.51, 0.04, 55.6], [-7.64, -2.16, 54.35], [-2.04, 5.07, 51.23], [-7.64, -2.19, 49.97], [-7.64, -2.18, 47.18], [-2.04, 5.07, 45.93], [-7.64, -2.16, 42.81], [-8.51, 0.04, 41.56], [-8.51, 0.04, 38.77], [-7.64, -2.16, 37.51], [-2.04, 5.07, 34.39], [-7.64, -2.18, 33.14], [-7.65, -2.15, 30.36], [-2.02, 5.09, 29.05], [-7.1, 1.9, 59.65], [-5.35, -2.66, 58.4], [-5.36, -2.66, 55.6], [-7.11, 1.89, 54.35], [-6.77, -4.38, 51.23], [-7.11, 1.86, 49.97], [-7.11, 1.87, 47.18], [-6.77, -4.38, 45.93], [-7.11, 1.89, 42.81], [-5.36, -2.66, 41.56], [-5.36, -2.66, 38.77], [-7.11, 1.89, 37.51], [-6.77, -4.38, 34.39], [-7.1, 1.87, 33.15], [-7.11, 1.87, 30.36], [-6.82, -4.41, 29.25], [-3.43, 3.25, 59.65], [-1.67, -1.31, 58.4], [-1.68, -1.31, 55.6], [-3.44, 3.24, 54.35], [-5.71, 3.72, 51.23], [-3.43, 3.21, 49.97], [-3.44, 3.22, 47.18], [-5.72, 3.72, 45.93], [-3.44, 3.24, 42.81], [-1.68, -1.31, 41.56], [-1.68, -1.31, 38.77], [-3.44, 3.24, 37.51], [-5.71, 3.72, 34.39], [-3.44, 3.22, 33.09], [-3.4, 3.19, 30.24], [-5.75, 3.75, 29.1], [-0.27, 0.55, 59.65], [-1.15, 2.74, 58.4], [-1.16, 2.74, 55.6], [-0.28, 0.54, 54.35], [-2.56, 1.02, 51.23], [-0.28, 0.51, 49.97], [-0.28, 0.52, 47.18], [-2.56, 1.02, 45.93], [-0.28, 0.54, 42.81], [-1.16, 2.74, 41.56], [-1.16, 2.74, 38.77], [-0.28, 0.54, 37.51], [-2.56, 1.02, 34.39], [-0.29, 0.5, 33.16], [-0.34, 0.46, 30.39], [-2.54, 1.0, 29.03]], "relaxed_positions_A": [[-1.55, 1.98, 7.55], [-5.9, -0.79, 7.68], [-7.95, -5.87, 8.27], [-6.93, -4.1, 8.3], [-7.73, -1.83, 8.68], [-3.53, 0.29, 8.91], [-2.62, 2.08, 9.19], [-1.93, 3.91, 9.61], [-1.0, 1.15, 9.98], [-6.91, -1.73, 10.86], [-3.36, 2.29, 11.04], [-2.62, 4.1, 11.47], [-9.54, -0.92, 11.76], [-7.87, -5.5, 12.08], [-8.85, -3.35, 12.34], [-7.88, -1.62, 12.6], [-1.93, 0.21, 12.99], [-3.59, 4.22, 13.22], [-4.29, 1.33, 14.23], [-8.57, -1.41, 14.46], [-2.63, 0.42, 14.84], [-1.66, 2.14, 15.11], [-2.63, 4.31, 15.4], [-6.22, -0.28, 15.7], [-7.88, -5.31, 15.97], [-7.19, -3.48, 16.35], [-3.59, 0.53, 16.58], [-9.54, -2.35, 17.59], [-0.69, 1.66, 17.82], [-7.88, -3.26, 18.21], [-6.91, -1.54, 18.48], [-2.63, 0.62, 18.77], [-3.59, 2.79, 19.06], [-2.63, 4.51, 19.33], [-9.81, -0.42, 19.71], [-8.85, -3.16, 19.95], [-1.66, 0.71, 20.95], [-3.32, 4.72, 21.18], [-2.62, 6.55, 21.57], [-4.28, 1.51, 21.83], [-7.91, -3.08, 22.07], [-8.84, -0.9, 22.41], [-2.63, 0.81, 22.7], [-1.93, 2.63, 23.12], [-6.22, -0.08, 23.31], [-6.86, -2.96, 24.13], [-3.33, 1.0, 24.56], [-2.67, 2.83, 24.97], [-9.63, -2.14, 25.18], [-5.42, 0.0, 25.49], [-0.96, 2.28, 25.85], [-7.84, -2.72, 25.81], [-7.32, -1.03, 26.39], [-3.68, 2.9, 26.65], [-6.81, 1.98, 7.55], [-3.27, 5.96, 7.68], [-5.32, 0.88, 8.27], [-4.31, 2.65, 8.3], [-2.47, -1.83, 8.68], [-8.78, 0.29, 8.91], [-7.87, 2.08, 9.19], [-4.55, -2.84, 9.61], [-6.26, 1.15, 9.98], [-4.29, 5.02, 10.86], [-5.98, -4.46, 11.04], [-5.25, -2.65, 11.47], [-4.29, -0.92, 11.76], [-5.25, 1.25, 12.08], [-6.22, 3.4, 12.34], [-2.63, -1.62, 12.6], [-7.19, 0.21, 12.99], [-6.22, -2.53, 13.22], [-6.91, -5.42, 14.23], [-3.32, -1.41, 14.46], [-7.88, 0.42, 14.84], [-6.91, 2.14, 15.11], [-5.25, -2.44, 15.4], [-0.97, -0.28, 15.7], [-5.25, 1.44, 15.97], [-4.56, 3.27, 16.35], [-8.85, 0.53, 16.58], [-4.29, -2.35, 17.59], [-5.95, 1.66, 17.82], [-5.25, 3.49, 18.21], [-4.29, 5.21, 18.48], [-7.88, 0.62, 18.77], [-6.22, -3.97, 19.06], [-5.25, -2.24, 19.33], [-4.56, -0.42, 19.71], [-6.22, 3.6, 19.95], [-6.91, 0.71, 20.95], [-5.95, -2.03, 21.18], [-5.25, -0.2, 21.57], [-6.91, -5.23, 21.82], [-5.24, 3.68, 22.11], [-3.59, -0.91, 22.41], [-7.88, 0.83, 22.69], [-7.13, 2.64, 23.1], [-0.96, -0.09, 23.31], [-4.3, 3.75, 24.26], [-8.57, 1.05, 24.54], [-5.23, -3.87, 24.94], [-4.32, -2.11, 25.28], [-0.12, -0.01, 25.49], [-6.22, 2.26, 25.87], [-5.19, 4.02, 26.01], [-1.92, -1.06, 26.51], [-6.32, -3.75, 26.55], [-3.94, -0.8, 59.64], [-4.81, 1.39, 58.38], [-4.82, 1.39, 55.59], [-3.95, -0.81, 54.33], [-6.23, -0.33, 51.21], [-3.95, -0.83, 49.96], [-3.95, -0.83, 47.17], [-6.23, -0.33, 45.91], [-3.95, -0.81, 42.79], [-4.82, 1.39, 41.54], [-4.82, 1.39, 38.75], [-3.95, -0.81, 37.5], [-6.23, -0.33, 34.37], [-3.94, -0.84, 33.14], [-3.93, -0.77, 30.35], [-6.2, -0.31, 29.1], [-7.62, -2.15, 59.64], [-8.49, 0.04, 58.38], [-8.5, 0.04, 55.59], [-7.63, -2.16, 54.33], [-2.03, 5.07, 51.21], [-7.63, -2.18, 49.96], [-7.63, -2.18, 47.17], [-2.03, 5.08, 45.91], [-7.63, -2.16, 42.79], [-8.5, 0.04, 41.54], [-8.5, 0.04, 38.75], [-7.63, -2.16, 37.5], [-2.03, 5.07, 34.37], [-7.63, -2.18, 33.13], [-7.63, -2.15, 30.35], [-2.0, 5.09, 29.04], [-7.09, 1.9, 59.64], [-5.34, -2.66, 58.38], [-5.35, -2.66, 55.59], [-7.1, 1.9, 54.33], [-6.76, -4.38, 51.21], [-7.1, 1.87, 49.96], [-7.1, 1.87, 47.17], [-6.76, -4.38, 45.91], [-7.1, 1.89, 42.79], [-5.35, -2.66, 41.54], [-5.35, -2.66, 38.75], [-7.1, 1.9, 37.5], [-6.76, -4.38, 34.37], [-7.1, 1.87, 33.13], [-7.11, 1.86, 30.35], [-6.81, -4.43, 29.24], [-3.42, 3.25, 59.64], [-1.66, -1.31, 58.38], [-1.67, -1.31, 55.59], [-3.43, 3.25, 54.33], [-5.71, 3.72, 51.21], [-3.43, 3.22, 49.96], [-3.43, 3.22, 47.17], [-5.71, 3.73, 45.91], [-3.43, 3.24, 42.79], [-1.67, -1.31, 41.54], [-1.67, -1.31, 38.75], [-3.43, 3.25, 37.5], [-5.71, 3.72, 34.37], [-3.43, 3.22, 33.08], [-3.4, 3.2, 30.24], [-5.75, 3.75, 29.07], [-0.27, 0.55, 59.64], [-1.14, 2.74, 58.38], [-1.15, 2.74, 55.59], [-0.28, 0.55, 54.33], [-2.55, 1.02, 51.21], [-0.27, 0.52, 49.96], [-0.28, 0.52, 47.17], [-2.55, 1.03, 45.91], [-0.28, 0.54, 42.79], [-1.15, 2.74, 41.54], [-1.15, 2.74, 38.75], [-0.28, 0.55, 37.5], [-2.55, 1.02, 34.37], [-0.28, 0.5, 33.15], [-0.34, 0.46, 30.39], [-2.53, 1.0, 29.03]], "largest_force_eV_per_A": 0.046}, "run_times": ["structure search with the learned potential PET-MAD and D3 (188 atoms): 465 s on 16 vCPUs (AMD EPYC).", "r²SCAN+rVV10 potentials and edges of a bulk crystal in our DFT code, 2 runs (8 to 9 atoms): 4 to 7 s each on 16 vCPUs (AMD EPYC).", "HSE06 band edges of a bulk crystal in our DFT code, 2 runs (8 to 9 atoms): 10 s each on 16 vCPUs (AMD EPYC).", "r²SCAN+rVV10 relaxation of a slab in our DFT code, 3 runs (80 to 188 atoms): 38 to 909 s each on 16 vCPUs (AMD EPYC).", "r²SCAN+rVV10 single point of a slab in our DFT code, 3 runs (80 to 188 atoms): 54 to 373 s each on 16 vCPUs (AMD EPYC)."]}